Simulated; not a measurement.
{"material": "P4₂/mnm TaO₂(100) on P4/nmm LaOCl(001)", "family": "metals on semiconductors and insulators", "design": {"substrate": "LaOCl", "film": "TaO2", "fit": 1}, "method": "One abrupt interface between two stoichiometric slabs in vacuum, at 0 K, with the film strained to the substrate. Indices are on the axes of each space group's standard setting. Each crystal was relaxed beforehand in r²SCAN+rVV10 in VASP. The learned potential PET-MAD ranked its faces and endings, and with D3 chose the arrangement, and but for magnetic metals and some other magnets set the film's thinning and inner displacements and each slab's far face, which DFT holds as they are. r²SCAN+rVV10 in our DFT code (PAW, 480 eV, dipole correction) relaxed up to 6 Å on each side of the interface, and the same atoms of each slab alone, for up to three pairs of endings. The values are those of the pair with the highest work of separation less the cost of its two cuts, which is the potential's less what the bare slabs gain in DFT. Band edges are those of the unstrained bulk crystals in HSE06, plus any spin–orbit shift from r²SCAN in VASP, lined up by the atoms' potentials in each slab's middle, and followed to the interface along any field there.", "check_against_measurements": {"summary": "The barriers were compared with published measurements on 249 pairs, whatever face was measured and with a pair's two barriers related by its measured gap, and were 0.45 eV off for electrons and 0.53 for holes (root mean square), with the largest misses on wide gaps. Their differences between two substrates under one metal beat predicting none, though for electrons only narrowly without the gaps of over 5 eV, but those between two metals on one substrate didn't: they were 0.44 eV off against 0.38, though 70% of those measured at 0.2 eV or more had the right sign. The works were compared with those of 62 pairs, mostly from liquid drops on ceramics or glass and then raised by 28% (the median by which the solid metals' calculated surface energies exceed their liquids' measured surface tensions), and were 0.76 J/m² too high on average, most of all on nitrides, SiC and diamond, and their differences were worse than predicting none (1.04 against 0.54 J/m²). The dipole is unchecked. Where two metals' barriers were calculated to differ by 0.65 eV or more, the measured difference was typically a third of that, so a ranking of metals is the calculation's, and may not hold in real contacts. The 25 electron barriers that were calculated at 0.6 eV or less, with 1.5 eV or more for holes, were 0.5 eV too low on average. About a fifth of the library was added after this comparison: most of its magnets, ordered alloys and semimetals, every crystal of over 24 atoms, and those with Pr, Nd or a noble gas. Eleven electron barriers with those metals, seven of them Cr's, were then 0.77 eV off, or 0.43 without Cr on BN, which was 2.2 eV too low. Three more were stopped unfinished.", "properties": {"electron barrier": {"bar": "missed, with an error in a change of substrate of 0.63 eV, against a bar of 0.40 and 1.31 for predicting no change", "least_change_taken_as_resolved": "0.65 eV"}, "hole barrier": {"bar": "missed, with an error in a change of substrate of 0.80 eV, against a bar of 0.40 and 1.71 for predicting no change", "least_change_taken_as_resolved": "0.8 eV"}}, "failed": {"a barrier's change between two metals on one substrate": "an error of 0.44 eV, against a bar of 0.40 and 0.38 for predicting no change", "work of separation": "an error in a change of 1.04 J/m², against a bar of 0.45 and 0.54 for predicting no change"}}, "known_limit": "Against measurements of liquid metals on crystals with a gap, this method's works of separation did worse than predicting no change. They are those of ideal, clean faces, and can be many times the measured ones, above all on diamond, SiC and nitrides.", "warnings": ["Nothing tests how far the two crystals would react in time, or whether this interface could be grown. Other faces, endings or oxygen contents can give very different values."], "caution": "Some of these results are doubtful; see the notes after them.", "substrate": {"formula": "LaOCl", "space_group": "P4/nmm", "lattice_lengths_A": [4.099, 4.099, 6.889], "face": "(001)", "cells_in_the_ending": 1, "outer_planes_before_relaxing": "Cl, La at 1.3 Å, O₂ at 2.5 Å", "on_the_relaxed_bare_face": "each element's outermost atom lies at a depth of 0.0 Å for Cl, 1.4 Å for La and 2.6 Å for O", "hse06_gap_eV": 5.6, "r2scan_rvv10_gap_without_spin_orbit_coupling_eV": 4.47, "spin_orbit_coupling_included": true, "bare_ionisation_energy_eV": 8.01, "bare_electron_affinity_eV": 2.41}, "film": {"formula": "TaO2", "space_group": "P4_2/mnm", "lattice_lengths_A": [4.948, 4.948, 2.853], "face": "(100)", "cells_in_the_ending": 1, "outer_planes_before_relaxing": "O, Ta at 1.1 Å, O at 2.1 Å, O at 2.5 Å", "on_the_relaxed_bare_face": "each element's outermost atom lies at a depth of 0.0 Å for O and 1.3 Å for Ta", "note": "The lattice lengths are the unstrained crystal's, and the bare levels the strained film's.", "bare_work_function_eV": 4.72}, "fit": "6 cells of TaO₂(100) on 5 of LaOCl(001), with [01-1] along [110], in 84.0 Å² and 180 atoms; the film is strained by +1.5% and −2.3% in the plane and +0.4% along its normal", "values": {"electron_barrier_eV": 1.79, "hole_barrier_eV": 3.81, "work_of_separation_J_per_m2": 0.52, "shortest_distance_across_A": 2.46, "interface_dipole_eV": 0.51}, "standard_errors": {}, "definitions": {"electron_barrier_eV": "The substrate's conduction edge less the Fermi level.", "hole_barrier_eV": "The Fermi level less the substrate's valence edge.", "work_of_separation_J_per_m2": "The energy to part the interface into two relaxed slabs, with the film still strained.", "shortest_distance_across_A": "The shortest distance between an atom of the substrate and one of the film.", "interface_dipole_eV": "How far joining raises the film's levels against the substrate's, from where a common vacuum level puts them."}, "search": ["the learned potential PET-MAD, with D3's dispersion, relaxed 32 placings, and has a work of separation of 0.56 J/m² for this one", "LaOCl ends, before relaxing and in one cell of its face, in Cl, La at 1.3 Å, O₂ at 2.5 Å", "TaO₂ ends, before relaxing and in one cell of its face, in O, Ta at 1.1 Å, O at 2.1 Å, O at 2.5 Å"], "other_endings": [], "bonding": "shortest distance across 2.46 Å (O–La, the film's atom first); contacts within 1.17 times their covalent radii and 0.7 Å of both atoms' shortest: O–La 6.0 per nm² at 2.46–3.15 Å, Ta–Cl 6.0 per nm² at 2.58–3.16 Å", "structure": {"cell_A": [[4.099, 4.099, 0.0], [-12.297, 8.198, 0.0], [0.0, 0.0, 46.08]], "symbols": "Cl La O O La Cl Cl La O O La Cl Cl La O O La Cl Cl La O O La Cl Cl La O O La Cl Cl La O O La Cl Cl La O O La Cl Cl La O O La Cl Cl La O O La Cl Cl La O O La Cl Cl La O O La Cl Cl La O O La Cl Cl La O O La Cl Cl La O O La Cl Cl La O O La Cl O Ta O O Ta O O Ta O O Ta O O Ta O O Ta O O Ta O O Ta O O Ta O O Ta O O Ta O O Ta O O Ta O O Ta O O Ta O O Ta O O Ta O O Ta O O Ta O O Ta O O Ta O O Ta O O Ta O O Ta O O Ta O O Ta O O Ta O O Ta O O Ta O O Ta O", "substrate_atoms": 90, "positions_from_the_learned_potential_A": [[-6.15, 8.2, 6.81], [-8.2, 10.25, 8.22], [-8.19, 8.2, 9.44], [-6.14, 10.25, 9.43], [-6.15, 8.2, 10.64], [-8.2, 10.25, 12.0], [-6.15, 8.2, 13.8], [-8.2, 10.25, 15.13], [-8.2, 8.2, 16.34], [-6.15, 10.25, 16.34], [-6.15, 8.2, 17.56], [-8.2, 10.25, 18.89], [-6.15, 8.2, 20.69], [-8.2, 10.31, 22.12], [-8.14, 8.27, 23.26], [-6.07, 10.33, 23.29], [-6.01, 8.27, 24.39], [-7.77, 9.9, 26.04], [-2.05, 4.1, 6.81], [-4.1, 6.15, 8.22], [-4.09, 4.1, 9.44], [-2.05, 6.15, 9.43], [-2.05, 4.1, 10.64], [-4.1, 6.15, 12.0], [-2.05, 4.1, 13.8], [-4.1, 6.15, 15.13], [-4.1, 4.1, 16.34], [-2.05, 6.15, 16.34], [-2.05, 4.1, 17.56], [-4.1, 6.15, 18.89], [-2.05, 4.1, 20.69], [-4.11, 6.15, 21.9], [-4.14, 4.09, 23.14], [-2.14, 6.12, 23.12], [-2.13, 4.05, 24.37], [-5.61, 4.47, 27.14], [-6.15, 4.1, 6.81], [-8.2, 6.15, 8.22], [-4.09, 8.2, 9.44], [-6.14, 6.15, 9.43], [-6.15, 4.1, 10.64], [-8.2, 6.15, 12.0], [-2.05, 8.2, 13.8], [-8.2, 6.15, 15.13], [-4.1, 8.2, 16.34], [-6.15, 6.15, 16.34], [-2.05, 8.2, 17.56], [-8.2, 6.15, 18.89], [-2.05, 8.2, 20.69], [-8.15, 6.25, 22.0], [-4.06, 8.26, 23.18], [-6.08, 6.2, 23.22], [-2.03, 8.16, 24.3], [-7.64, 6.48, 25.85], [-10.25, 8.2, 6.81], [0.0, 2.05, 8.22], [-12.29, 8.2, 9.44], [-10.24, 10.25, 9.43], [-10.24, 8.2, 10.64], [-0.0, 2.05, 12.0], [-10.25, 8.2, 13.8], [-0.0, 2.05, 15.13], [0.0, 0.0, 16.34], [-10.25, 10.25, 16.34], [-10.25, 8.2, 17.56], [-0.0, 2.05, 18.89], [-10.25, 8.2, 20.69], [-0.01, 1.97, 22.1], [-8.2, 12.28, 23.45], [-10.25, 10.23, 23.41], [-10.17, 8.21, 24.58], [-0.49, 2.11, 26.08], [2.05, 4.1, 6.81], [0.0, 6.15, 8.22], [0.01, 4.1, 9.44], [-2.05, 2.05, 9.43], [2.05, 4.1, 10.64], [-0.0, 6.15, 12.0], [2.05, 4.1, 13.8], [-0.0, 6.15, 15.13], [-0.0, 4.1, 16.34], [-2.05, 2.05, 16.34], [2.05, 4.1, 17.56], [-0.0, 6.15, 18.89], [2.05, 4.1, 20.69], [-0.02, 6.06, 22.0], [-0.02, 4.0, 23.23], [-2.09, 1.96, 23.23], [1.92, 4.1, 24.6], [-0.35, 6.08, 25.49], [-3.24, 6.54, 39.27], [-3.28, 5.09, 38.0], [-4.18, 3.4, 37.27], [-1.99, 5.5, 36.66], [-1.21, 7.15, 35.6], [0.26, 6.07, 34.62], [-2.52, 6.75, 34.2], [-3.24, 5.11, 33.13], [-3.98, 3.46, 32.13], [-1.92, 5.51, 31.75], [-1.13, 7.08, 30.68], [0.28, 6.14, 29.48], [-2.47, 6.63, 29.27], [-3.39, 5.08, 28.28], [-2.71, 3.94, 26.78], [-3.92, 9.28, 39.27], [-3.96, 7.82, 38.0], [-4.86, 6.14, 37.27], [-2.67, 8.23, 36.66], [-5.99, 5.79, 35.6], [-4.53, 4.71, 34.62], [-7.3, 5.39, 34.2], [-3.93, 7.85, 33.13], [-4.69, 6.2, 32.1], [-2.58, 8.25, 31.66], [-6.04, 5.9, 30.65], [-4.6, 4.7, 29.74], [-7.39, 5.44, 29.15], [-3.78, 7.73, 28.18], [-3.62, 6.51, 26.74], [-9.39, 10.64, 39.27], [-9.43, 9.19, 38.0], [-10.32, 7.5, 37.27], [-8.14, 9.6, 36.66], [-7.36, 11.25, 35.6], [-5.89, 10.17, 34.62], [-8.67, 10.85, 34.2], [-9.39, 9.21, 33.13], [-10.13, 7.57, 32.12], [-8.07, 9.63, 31.6], [-7.31, 11.36, 30.67], [-5.95, 10.19, 29.62], [-8.39, 11.0, 29.01], [-9.32, 9.38, 28.22], [-9.87, 7.76, 27.17], [-8.7, 7.91, 39.27], [-8.74, 6.46, 38.0], [-5.54, 8.87, 37.27], [-7.46, 6.87, 36.66], [-6.68, 8.52, 35.6], [-5.21, 7.44, 34.62], [-7.98, 8.12, 34.2], [-8.71, 6.48, 33.13], [-5.35, 8.92, 32.05], [-7.47, 6.93, 31.68], [-6.64, 8.45, 30.59], [-5.2, 7.37, 29.5], [-7.91, 8.08, 28.98], [-8.87, 6.47, 28.18], [-5.08, 8.89, 27.3], [2.23, 5.18, 39.27], [2.19, 3.72, 38.0], [1.29, 2.04, 37.27], [3.48, 4.13, 36.66], [0.16, 1.69, 35.6], [-10.68, 8.81, 34.62], [-1.15, 1.29, 34.2], [2.22, 3.75, 33.13], [1.46, 2.09, 32.13], [3.49, 4.11, 31.69], [0.19, 1.59, 30.7], [-10.58, 8.9, 29.62], [-1.09, 1.42, 29.14], [2.2, 3.74, 28.51], [2.14, 2.49, 27.02], [-2.56, 3.81, 39.27], [-2.6, 2.36, 38.0], [0.61, 4.77, 37.27], [-1.31, 2.77, 36.66], [-0.53, 4.42, 35.6], [0.94, 3.34, 34.62], [-1.84, 4.02, 34.2], [-2.56, 2.38, 33.13], [0.83, 4.84, 32.09], [-1.21, 2.81, 31.67], [-0.52, 4.56, 30.66], [0.87, 3.31, 29.75], [-1.79, 4.1, 29.17], [-2.47, 2.52, 28.07], [1.31, 4.88, 27.24]], "relaxed_positions_A": [[-6.15, 8.2, 6.81], [-8.2, 10.25, 8.22], [-8.19, 8.2, 9.44], [-6.14, 10.25, 9.43], [-6.15, 8.2, 10.64], [-8.2, 10.25, 12.0], [-6.15, 8.2, 13.8], [-8.2, 10.25, 15.13], [-8.2, 8.2, 16.34], [-6.15, 10.25, 16.34], [-6.15, 8.2, 17.56], [-8.2, 10.25, 18.89], [-6.15, 8.2, 20.69], [-8.22, 10.3, 22.12], [-8.15, 8.25, 23.25], [-6.09, 10.31, 23.28], [-6.04, 8.24, 24.4], [-7.77, 9.89, 26.02], [-2.05, 4.1, 6.81], [-4.1, 6.15, 8.22], [-4.09, 4.1, 9.44], [-2.05, 6.15, 9.43], [-2.05, 4.1, 10.64], [-4.1, 6.15, 12.0], [-2.05, 4.1, 13.8], [-4.1, 6.15, 15.13], [-4.1, 4.1, 16.34], [-2.05, 6.15, 16.34], [-2.05, 4.1, 17.56], [-4.1, 6.15, 18.89], [-2.05, 4.1, 20.69], [-4.11, 6.13, 21.9], [-4.14, 4.09, 23.15], [-2.14, 6.11, 23.12], [-2.12, 4.04, 24.39], [-5.61, 4.52, 27.12], [-6.15, 4.1, 6.81], [-8.2, 6.15, 8.22], [-4.09, 8.2, 9.44], [-6.14, 6.15, 9.43], [-6.15, 4.1, 10.64], [-8.2, 6.15, 12.0], [-2.05, 8.2, 13.8], [-8.2, 6.15, 15.13], [-4.1, 8.2, 16.34], [-6.15, 6.15, 16.34], [-2.05, 8.2, 17.56], [-8.2, 6.15, 18.89], [-2.05, 8.2, 20.69], [-8.17, 6.23, 22.01], [-4.07, 8.23, 23.18], [-6.09, 6.18, 23.21], [-2.04, 8.14, 24.3], [-7.76, 6.42, 25.76], [-10.25, 8.2, 6.81], [0.0, 2.05, 8.22], [-12.29, 8.2, 9.44], [-10.24, 10.25, 9.43], [-10.24, 8.2, 10.64], [0.0, 2.05, 12.0], [-10.25, 8.2, 13.8], [0.0, 2.05, 15.13], [0.0, 0.0, 16.34], [-10.25, 10.25, 16.34], [-10.25, 8.2, 17.56], [0.0, 2.05, 18.89], [-10.25, 8.2, 20.69], [-0.01, 1.97, 22.12], [-8.21, 12.25, 23.42], [-10.25, 10.22, 23.4], [-10.2, 8.2, 24.58], [-0.31, 2.06, 25.88], [2.05, 4.1, 6.81], [0.0, 6.15, 8.22], [0.01, 4.1, 9.44], [-2.05, 2.05, 9.43], [2.05, 4.1, 10.64], [0.0, 6.15, 12.0], [2.05, 4.1, 13.8], [0.0, 6.15, 15.13], [0.0, 4.1, 16.34], [-2.05, 2.05, 16.34], [2.05, 4.1, 17.56], [0.0, 6.15, 18.89], [2.05, 4.1, 20.69], [-0.01, 6.06, 22.0], [-0.02, 4.01, 23.22], [-2.1, 1.97, 23.22], [1.91, 4.09, 24.64], [-0.36, 6.08, 25.53], [-3.22, 6.59, 39.29], [-3.26, 5.14, 38.01], [-4.16, 3.45, 37.28], [-1.97, 5.55, 36.68], [-1.2, 7.2, 35.62], [0.27, 6.12, 34.63], [-2.5, 6.8, 34.21], [-3.23, 5.16, 33.15], [-3.96, 3.51, 32.13], [-1.92, 5.54, 31.75], [-1.14, 7.12, 30.71], [0.28, 6.17, 29.48], [-2.46, 6.68, 29.26], [-3.38, 5.13, 28.28], [-2.63, 3.97, 26.8], [-3.91, 9.33, 39.29], [-3.95, 7.87, 38.01], [-4.84, 6.18, 37.28], [-2.66, 8.28, 36.68], [-5.98, 5.84, 35.62], [-4.51, 4.76, 34.63], [-7.29, 5.44, 34.21], [-3.91, 7.9, 33.15], [-4.68, 6.24, 32.12], [-2.59, 8.28, 31.67], [-6.02, 5.95, 30.66], [-4.62, 4.73, 29.71], [-7.37, 5.48, 29.16], [-3.76, 7.77, 28.17], [-3.6, 6.56, 26.71], [-9.37, 10.69, 39.29], [-9.41, 9.24, 38.01], [-10.31, 7.55, 37.28], [-8.12, 9.65, 36.68], [-7.34, 11.3, 35.62], [-5.88, 10.22, 34.63], [-8.65, 10.9, 34.21], [-9.38, 9.26, 33.15], [-10.11, 7.6, 32.14], [-8.07, 9.67, 31.61], [-7.29, 11.42, 30.69], [-5.9, 10.23, 29.65], [-8.31, 10.99, 29.01], [-9.29, 9.46, 28.21], [-9.87, 7.81, 27.22], [-8.69, 7.96, 39.29], [-8.73, 6.51, 38.01], [-5.53, 8.92, 37.28], [-7.44, 6.92, 36.68], [-6.66, 8.57, 35.62], [-5.19, 7.49, 34.63], [-7.97, 8.17, 34.21], [-8.69, 6.53, 33.15], [-5.34, 8.96, 32.08], [-7.46, 6.97, 31.69], [-6.63, 8.49, 30.62], [-5.16, 7.42, 29.53], [-7.9, 8.12, 28.98], [-8.87, 6.48, 28.19], [-5.15, 8.9, 27.34], [2.24, 5.23, 39.29], [2.2, 3.77, 38.01], [1.31, 2.09, 37.28], [3.49, 4.18, 36.68], [0.17, 1.74, 35.62], [-10.66, 8.86, 34.63], [-1.14, 1.34, 34.21], [2.24, 3.8, 33.15], [1.46, 2.16, 32.15], [3.49, 4.16, 31.71], [0.22, 1.64, 30.7], [-10.55, 8.96, 29.61], [-1.06, 1.54, 29.13], [2.28, 3.79, 28.53], [2.18, 2.57, 27.0], [-2.54, 3.86, 39.29], [-2.58, 2.41, 38.01], [0.62, 4.82, 37.28], [-1.29, 2.82, 36.68], [-0.51, 4.47, 35.62], [0.95, 3.39, 34.63], [-1.82, 4.07, 34.21], [-2.54, 2.43, 33.15], [0.83, 4.89, 32.1], [-1.21, 2.84, 31.69], [-0.52, 4.58, 30.68], [0.89, 3.38, 29.71], [-1.8, 4.16, 29.21], [-2.48, 2.55, 28.13], [1.46, 4.97, 27.19]], "largest_force_eV_per_A": 0.074}, "notes_on_the_results": {"warnings": ["The joined cell has rearranged, moving an atom of Cl in LaOCl by 2.6 Å and an atom of O in TaO₂ by 1.4 Å, and another search could end elsewhere.", "The crystals have begun to react or mix, and the values include that. These atoms have lost at least half of their shortest bonds to their own crystal, and are bonded to the other: 1 Cl of LaOCl (from La to Ta)."]}, "run_times": ["structure search with the learned potential PET-MAD and D3 (180 atoms): 375 s on 16 vCPUs (Intel Xeon).", "r²SCAN+rVV10 potentials and edges of a bulk crystal in our DFT code (6 atoms): 6 s on 16 vCPUs (AMD EPYC).", "HSE06 band edges of a bulk crystal in our DFT code (6 atoms): 8 s on 16 vCPUs (AMD EPYC).", "r²SCAN+rVV10 relaxation of a slab in our DFT code, 3 runs (90 to 180 atoms): 143 to 1,615 s each on 16 vCPUs (AMD EPYC).", "r²SCAN+rVV10 single point of a slab in our DFT code, 3 runs (90 to 180 atoms): 52 to 576 s each on 16 vCPUs (AMD EPYC)."]}